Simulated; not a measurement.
{"film": "amorphous In–Ga oxide (In:Ga = 2:1)", "defect": "one added Cl", "series": "Added Cl atoms in amorphous In–Ga oxide (In:Ga = 2:1), from site to site", "method": "Plane-wave PAW DFT in our DFT code, at the one k-point (¼, ¼, ¼) and at the film's own fixed lattice. r²SCAN found the structures, with the middle of a smooth cutoff at 330 eV in the searches and then at 540 eV. HSE06, DD-PBE0 and HISS are single points at those structures, at 510 eV. DD-PBE0 has 1/ε∞ = 0.259 of exact exchange, by the film's calculated ε∞, and HISS is a double range-separated hybrid. An even number of electrons was relaxed without spin, and then tested for a lower magnetic state in r²SCAN, but not in the hybrids. \"HSE06, relaxed\" is no single point, but has each structure converged again in HSE06. At each charge DFT relaxed starting structures about the site. Where a first round of those gave a form of the wanted sort, with an even number of electrons, a learned potential proposed more. The lowest form of that sort was taken, which needn't be the lowest in the cell. Where hops were searched, it then settled, step by step, into any lower minimum that it reaches with its charge kept, either over less than 0.2 eV or, if that minimum is no hop away, by a way no higher than its lowest hop. The film wasn't annealed about it. Only the ion Cl⁻ was searched, between the film's atoms or in the place of an O that it pushes out. The first starts lay within about 3.5 Å of the chosen O, and were followed wherever they relaxed to. A hop moves the defect by over 1.5 Å, or changes which anions are bonded to each other. It keeps its charge all the way, and in r²SCAN has a barrier back of at least 0.15 eV. Ways on which the charge leaves for a band weren't aimed at, and don't count. A move of under 2.5 Å counts only if the ion both loses a metal and gains one. Changing places with an O was hardly searched. A hop may only cross the void that it's in, and leaving that can take several times as much, so the lowest doesn't show how mobile it is. A hop's barrier is r²SCAN's highest saddle over the start, with no zero-point energy or correction for images. Where it has several, those within 0.1 eV of that one were tested too, and some lower ones, as where its prefactor is large. Its rate adds the waiting time over any of them that lengthens the wait by a quarter or more in some method. An untested one may still be the slowest. A rate is along that one way, and counts no time in any minimum but the start. A hop's end may fall further. A single hop may be undone, so these aren't the activation energies of diffusion. Climbing-image nudged elastic bands (NEBs) ran towards the likeliest neighbouring minima. A saddle was sought at each hump, and any that converged was relaxed down both sides, until saddles, or NEBs with no hump, joined the two ends, or a few rounds had run. The lowest hops found are given, with each sort of end in turn. Rates are from harmonic transition-state theory with quantum modes and no thermal expansion, times Skodje and Truhlar's tunnelling factor for a parabolic barrier. A prefactor is one saddle's rate divided by exp(−barrier/kT), so it includes the zero-point energy, which the barrier leaves out. Every method's rate has r²SCAN's prefactor, in which any other mode within 15 cm⁻¹ of zero counts as 15. The modes are the whole cell's, at the lower cutoff. Structures and charges are r²SCAN's. A way that was still unjoined after a few rounds of NEBs was dropped, unless those put it under every joined hop, in which case more were run. In, Ga and Zn count as bonded to O, F or N within 2.65, 2.35 and 2.5 Å, and to Cl within 0.35 more. Two anions are bonded within 2.1 Å, or 2.3 with Cl. A metal's count of O leaves out an added O₂. Its bond to O is broken or made if it passes that length by 0.15 Å on both sides.", "film's_making": "The film is modelled by 8 cubic, periodic and stoichiometric cells of 180 atoms, with no surface and no hydrogen of their own. A learned potential cooled each from a melt, at 10 K/ps from 1,900 to 700 K, at no pressure. r²SCAN relaxed the cells to zero pressure, though a cube keeps a shear stress of about 1 GPa, and aged them: it put a vacancy (neutral, and +2) or a proton at each O, or a hydride beside each metal atom, relaxed, undid that and relaxed again, and kept any form that was over 0.04 eV lower with no O–O or metal–metal bond. A wider search can still find lower ones. A sputtered or ALD film isn't made so, and its structure may differ.", "known_errors": "At 14 sites of seven such defects in two compositions, r²SCAN's search was repeated with about twice the starts and paths. Two, of F and Cl in an O's place, found lower starts and hadn't ended. Of the others' 14 lowest barriers, eight stayed within 0.05 eV, and six fell, by 3 to 23%, so a lower hop is often missed. Converged again in cells four times as large, in r²SCAN at the lower cutoff, 13 barriers moved by 0.06 eV (root mean square; 4% of their mean), and one of them by about 20%. Another, which moves 26 atoms, didn't converge there. At the same structures, 94 r²SCAN barriers, none of them O₂'s, differed in VASP by 0.05 eV (root mean square; 4% of their mean), and the oxide ion's by 9%. Against the RPA at the same structures, 131 barriers of F, Cl, N₂ and the oxide ion differed by 8% in r²SCAN, 4% in HSE06, 5% in DD-PBE0 and 14% in HISS (root mean squares, over their mean of 1.3 eV). These defects' prefactors weren't tested, and nor was the harmonic approximation.", "lab_check": "We know of no measured barrier or rate that is surely this defect's, so these values are unchecked.", "cell": {"atoms": "In48 Ga24 O108", "side_Å": 13.15, "film's_density_g/cm³": 6.44}, "site": "cell 2, site 149, an O that was chosen at random, apart from its cell's others", "charges": [{"charge": "−1", "start": {"it_is": "a chloride ion", "its_anions": [{"atom": "Cl", "its_metals_(and_how_many_O_each_has)": "In at 2.61 Å (5 O), In at 2.61 Å (5 O), In at 2.89 Å (5 O)", "Bader_charge_e": -0.68}]}, "search": "21 relaxations at neighbouring places, 33 NEBs and 9 saddles, some of which may be the same", "hops": [{"hop": "Cl moves to another place", "its_move_Å": 1.56, "its_metals": {"kept": "In2", "lost": "In", "gained": "InGa"}, "saddles_on_the_way": 2, "at_the_highest": "a rearrangement on the way", "film's_change": {"furthest_move": "Cl by 1.56 Å", "move_over_0.5_Å": "1 Cl, 5 O and 3 In", "bonds_broken": "7 In–O and 1 Ga–O", "bonds_made": "7 In–O and 1 Ga–O"}, "saddle": {"its_unstable_mode_moves_most": "O", "its_anions": [{"atom": "Cl", "its_metals_(and_how_many_O_each_has)": "In at 2.46 Å (4 O), In at 2.59 Å (5 O), In at 2.90 Å (5 O)", "Bader_charge_e": -0.65}], "moving_O's_metals": "In at 2.00 Å (6 O), In at 2.05 Å (5 O)", "atoms_within_3.5_Å_of_the_moving_O_xyz": "O 0.00 0.00 0.00; In 1.47 1.17 0.70; In -0.63 1.03 -1.65; O 1.29 -1.99 1.17; O -2.38 -0.34 -1.13; In 1.01 -2.49 -0.73; O 0.86 2.49 -0.99; Cl 0.30 -1.16 -2.68; In -2.83 0.99 0.56; O 1.45 0.30 2.72; O -1.89 -1.90 1.73; O -1.93 2.50 -0.77; O -1.97 1.48 2.32; O 3.35 0.09 0.69; In -0.02 -2.05 2.74; O 0.72 2.88 1.75", "imaginary_wavenumber_cm⁻¹": 127}, "end": {"it_is": "a chloride ion", "its_anions": [{"atom": "Cl", "its_metals_(and_how_many_O_each_has)": "In at 2.50 Å (4 O), Ga at 2.66 Å (4 O), In at 2.66 Å (5 O), In at 2.67 Å (5 O)", "Bader_charge_e": -0.66}]}, "end_over_the_start_eV": {"r²SCAN": 0.6, "HSE06": 0.34, "DD-PBE0": 0.34, "HISS": 0.12, "HSE06, relaxed": 0.35}, "barrier_eV": {"r²SCAN": 0.93, "HSE06": 0.72, "DD-PBE0": 0.72, "HISS": 0.56, "HSE06, relaxed": 0.71}, "barrier's_range_across_methods": {"eV": 0.36, "percent_of_their_mean": 50}, "zero-point_change_eV": 0.05, "rates": {"100 °C": {"prefactor_THz": 0.47, "log10_of_the_rate_per_second": {"r²SCAN": -0.8, "HSE06": 1.9, "DD-PBE0": 2.0, "HISS": 4.1, "HSE06, relaxed": 2.0}, "range_in_decades": 4.9}, "250 °C": {"prefactor_THz": 0.6, "log10_of_the_rate_per_second": {"r²SCAN": 2.9, "HSE06": 4.8, "DD-PBE0": 4.9, "HISS": 6.4, "HSE06, relaxed": 4.9}, "range_in_decades": 3.5}, "400 °C": {"prefactor_THz": 0.67, "log10_of_the_rate_per_second": {"r²SCAN": 4.9, "HSE06": 6.4, "DD-PBE0": 6.4, "HISS": 7.6, "HSE06, relaxed": 6.5}, "range_in_decades": 2.7}}}]}], "note_on_the_runs": "A run of rough relaxations has up to four, with the time of all and the steps of the longest.", "run_times": ["rough r²SCAN relaxations of a search, in our DFT code, 6 runs (181 atoms): 199 to 2,170 s each on 4 vCPUs (AMD EPYC, Intel Xeon).", "rough r²SCAN bands, with their saddles and descents, in our DFT code, 33 runs (181 atoms): 578 to 3,884 s each on 4 vCPUs (AMD EPYC, Intel Xeon).", "r²SCAN saddle search and single point, in our DFT code (181 atoms): 354 s on 8 vCPUs (AMD EPYC).", "single points in HSE06, DD-PBE0, HISS, with the search for lower states, in our DFT code, 2 runs (181 atoms): 44 s each on one H100.", "HSE06 saddle search and single point, in our DFT code (181 atoms): 37 s on one H100.", "r²SCAN relaxation and single point, in our DFT code (181 atoms): 221 s on 8 vCPUs (AMD EPYC).", "HSE06 relaxation and single point, in our DFT code (181 atoms): 26 s on one H100.", "the whole cell's rough r²SCAN force constants, by finite differences, in our DFT code, 2 runs (181 atoms): 233 to 253 s each on one H100."]}